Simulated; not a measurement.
{"series": "Adsorption of the hydrides of C, N, O and F on fluorinated bixbyite Y₂O₃(111), with 3.1 bridging F per nm², beyond DFT", "what_changes": "the element", "about": "These values are gathered from the members' own records, and the series may have further members that aren't given here. A pair of members is compared in the methods that have both. The methods disagree on it if two put it in opposite orders, each by more than any stated margin, and it's otherwise too close to tell if one is within that margin. Signs are counted likewise. A percentage is null where the mean size is within the margin. Agreement between methods doesn't show that they're right.", "quantities": [{"quantity": "adsorption energy, in eV", "methods_and_checks": ["Plane-wave PAW DFT, with one adsorbate in a periodic slab's cell. A learned potential proposed the poses, r²SCAN+rVV10 relaxed the best, and the other functionals took its lowest structure, which they relaxed again on metals and left as it was elsewhere, so another form may be lower in them. Each value is for the lowest structure found in which the adsorbate stays whole, counted from the clean slab and the free adsorbate, and is negative for binding. A member that reacted in every start, or in effect in its lowest structure, is missing. Reactions weren't searched for and no barrier was calculated, so a member with no remark on a lower product may be only metastable too. Members can also differ in their cell, as each one's coverage shows, and unlike surfaces in their slab's thickness and in how fully they're ended. The methods beyond DFT are single points on r²SCAN+rVV10's structures. The RPA takes the whole slab and PBEsol's orbitals, and rSE adds renormalised single excitations. A CCSD(T)-corrected value is RPA+rSE's on the slab, or failing that r²SCAN+rVV10's, plus CCSD(T)'s difference from it on a capped cluster."], "members": [{"member": "NH3", "note": "0.5 per nm²; N bonded to the surface's Y at 2.54 Å, hydrogen-bonded; in r²SCAN+rVV10 its class is unchecked against measurements; in RPA+rSE its class is unchecked against measurements", "RPA+rSE": -1.0, "RPA": -0.97, "r²SCAN+rVV10": -1.03, "rev-vdW-DF2": -0.97, "RPBE-D3": -0.96, "HSE06-D3": -1.09, "ωB97M-V": -1.03}, {"member": "H2O", "note": "0.5 per nm²; O bonded to the surface's Y at 2.42 Å, hydrogen-bonded; in r²SCAN+rVV10 its class is unchecked against measurements; in RPA+rSE its class is unchecked against measurements", "RPA+rSE": -1.04, "RPA": -1.0, "r²SCAN+rVV10": -1.1, "rev-vdW-DF2": -1.01, "RPBE-D3": -0.94, "HSE06-D3": -1.12, "ωB97M-V": -1.07}, {"member": "HF", "note": "0.5 per nm²; F bonded to the surface's Y at 2.35 Å, hydrogen-bonded; the search also met a lower product of a reaction, at -2.40 eV in r²SCAN+rVV10; in r²SCAN+rVV10 its class is unchecked against measurements; in RPA+rSE its class is unchecked against measurements", "RPA+rSE": -1.01, "RPA": -0.96, "r²SCAN+rVV10": -1.13, "rev-vdW-DF2": -1.02, "RPBE-D3": -0.93, "HSE06-D3": -1.12, "ωB97M-V": -1.03}], "agreement": {"margin": 0.05, "all methods": {"on_each_member's_sign": {"agree": 3, "disagree": 0}, "on_each_pair's_order": {"agree": 0, "disagree": 0, "too_close_to_tell": 3}}, "RPA against RPA+rSE": {"on_each_member's_sign": {"agree": 3, "disagree": 0}, "on_each_pair's_order": {"agree": 0, "disagree": 0, "too_close_to_tell": 3}, "mean_difference": 0.04, "mean_absolute_difference_as_percent_of_the_mean_size": 3.9, "mean_absolute_difference_in_changes_between_members_as_percent_of_their_mean_size": null}, "r²SCAN+rVV10 against RPA+rSE": {"on_each_member's_sign": {"agree": 3, "disagree": 0}, "on_each_pair's_order": {"agree": 0, "disagree": 0, "too_close_to_tell": 3}, "mean_difference": -0.07, "mean_absolute_difference_as_percent_of_the_mean_size": 6.9, "mean_absolute_difference_in_changes_between_members_as_percent_of_their_mean_size": null}, "rev-vdW-DF2 against RPA+rSE": {"on_each_member's_sign": {"agree": 3, "disagree": 0}, "on_each_pair's_order": {"agree": 0, "disagree": 0, "too_close_to_tell": 3}, "mean_difference": 0.0167, "mean_absolute_difference_as_percent_of_the_mean_size": 2.3, "mean_absolute_difference_in_changes_between_members_as_percent_of_their_mean_size": null}, "RPBE-D3 against RPA+rSE": {"on_each_member's_sign": {"agree": 3, "disagree": 0}, "on_each_pair's_order": {"agree": 0, "disagree": 0, "too_close_to_tell": 3}, "mean_difference": 0.0733, "mean_absolute_difference_as_percent_of_the_mean_size": 7.2, "mean_absolute_difference_in_changes_between_members_as_percent_of_their_mean_size": null}, "HSE06-D3 against RPA+rSE": {"on_each_member's_sign": {"agree": 3, "disagree": 0}, "on_each_pair's_order": {"agree": 0, "disagree": 0, "too_close_to_tell": 3}, "mean_difference": -0.0933, "mean_absolute_difference_as_percent_of_the_mean_size": 9.2, "mean_absolute_difference_in_changes_between_members_as_percent_of_their_mean_size": null}, "ωB97M-V against RPA+rSE": {"on_each_member's_sign": {"agree": 3, "disagree": 0}, "on_each_pair's_order": {"agree": 0, "disagree": 0, "too_close_to_tell": 3}, "mean_difference": -0.0267, "mean_absolute_difference_as_percent_of_the_mean_size": 2.6, "mean_absolute_difference_in_changes_between_members_as_percent_of_their_mean_size": null}}}]}